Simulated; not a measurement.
{"property": "local vibrational modes of a defect", "host": "zinc-blende GaAs", "formula": "GaAs", "defect": "Be on a site of Ga paired with a vacancy of As", "symbol": "Be_Ga–v_As", "charge": "0", "space_group_of_the_host": "F-43m", "series": ["Local modes of Be on a site of Ga paired with another defect, in zinc-blende GaAs", "Local modes of Be_Ga–v_As in zinc-blende GaAs, by charge", "Local modes of Be_Ga–v_As(0) across hosts"], "method": "Every value is calculated by DFT, and not measured, in the plane-wave PAW program VASP 6.6.1, and is in the meta-GGA r²SCAN unless it's under another method's name. The cell has 64 sites, on the lattice of r²SCAN in our DFT code, with a shifted 2×2×2 k-mesh, a cutoff of 500 eV and the PAW files As_GW, Be and Ga_d_GW. Each run began with a rough one in PBEsol. The form and spin that it starts from were the lowest at this charge in HSE06, in a search of many sites, shapes and spins in our DFT code, on an earlier build, in which this charge is stable for some Fermi levels. That leaves out states whose carrier spreads into the host's bands. Such a search misses a lower form in about 4% of cases. r²SCAN relaxed that start, and moved the light atom (Be#1) by ±0.02 Å along three axes. The other force constants began as the perfect supercell's in r²SCAN, with guessed springs for new bonds. Those that a local mode needs were then calculated, by further moves along it, until at least 95% of it lay along calculated moves. That analysis is by our own code. To compare methods, r²SCAN, the screened hybrid HSE06 and the GGAs PBEsol and RPBE were each set to relax the defect in a cell of 64 sites with one k-point, and to move it there along the highest of those modes, up to three (only the highest of a degenerate set), allowing for a small change in their shape. All keep that one lattice. Each method's own would change its values. There is no dispersion term, spin–orbit coupling, temperature or zero-point expansion of the lattice.", "lab_check": "For modes of heavier atoms, r²SCAN passed a check against 45 measured lines in semiconductors, with none in an oxide. It found no mode for one. Its harmonic values of the rest were 2.0% off on average and 9% at worst, and its changes between defects in one host were 8% off, with the right sign in 269 of the 270 that were over 3%. HSE06 was about 2% off, and PBEsol and RPBE 3 to 4% too low. Over both H and heavier atoms, 45 isotope shifts were 4.6% off. Most of the measured lines were read in abstracts, reviews and tables, and no mode in a gap of the host's bands was among them.", "known_error": "No larger cell was tried in this host. In silicon, a cell of this size with this k-mesh mostly gave wavenumbers up to 3% lower than one of 216 sites, and another structure for H beside Pt or Ag. Harder PAW files at 950 eV changed 115 defects' modes by 0.5% on average and 7% at most. Moving every atom changed three defects' by at most 0.2%. A mode near a band's edge can count as local in one cell and not in another, and one can be missed if it's weakly localised, above all in a gap, or if it lies mostly on a displaced neighbour. Under 1,000 cm⁻¹ HSE06's values, which come from its forces, are now and then rough. ", "definitions": "A local mode here lies outside the perfect crystal's phonon bands (over 1% above their top, or in a gap and 2.5% clear of them), and has at least 30% of its kinetic energy on the light atoms and their neighbours. The defect's other atoms may have modes of their own, which are given apart, and only where they were calculated and lie over 2% above the bands. The point group is that of the atoms within about 3 Å of the defect, to 0.05 Å. Modes that it makes degenerate are given as one, at their mean, since the cell's shape and its k-points can split them, and can lower the point group too. Wavenumbers are harmonic unless they're called anharmonic, and are for each element's commonest isotope. Whether a mode shows in infrared absorption or Raman scattering isn't calculated. A light atom's force constants and own wavenumbers are with every other atom held, along its three principal axes, and aren't lines of a spectrum. Its quartiles are those of the wavenumbers among which its kinetic energy along that axis is shared once all atoms move. Inside the host's bands these are rough, since they rest mostly on the perfect crystal's force constants, and are no sharp lines. A small v is a vacancy.", "structure_in_r²SCAN": {"shape": "One Be lies 0.52 Å from a 4-fold site of Ga, with 3 As at 2.21 Å. A 4-fold site of As is empty, 2.98 Å from the Be.", "point_group": "Cs", "atoms_Å": {"Be#1": "0.000 0.000 0.000", "As#2": "1.054 -1.060 -1.633", "As#3": "1.054 1.636 1.054", "As#4": "-1.633 -1.060 1.054"}, "largest_force_left_eV/Å": 0.01}, "electrons_in_r²SCAN": {"net_spin_μB": 0, "least_gap_within_one_spin_at_the_k_point_eV": 1.08, "energies_of_other_net_spins_above_it_unrelaxed_with_64_sites_and_one_k_point_eV": {"2 μB": 1.6}}, "top_of_the_host's_phonon_bands_in_r²SCAN": "285 cm⁻¹, from the force constants of a perfect cell of 216 sites. Those lack the long-range field of the longest longitudinal optical waves, which may lie higher, or in a gap. Without that field a gap among the optical bands can also close, and a mode in it then isn't listed.", "local_modes": [{"r²SCAN_wavenumber_cm⁻¹": 560, "degeneracy": 1, "lies": "96% above the host's phonon bands", "shares_of_its_kinetic_energy": {"Be#1": 0.93, "As#2": 0.03, "As#4": 0.03}, "moves_for_a_longest_of_1": {"Be#1": "-0.70 0.01 0.71", "As#2": "0.03 -0.03 -0.05", "As#4": "0.05 0.02 -0.03"}, "changes_of_bonds_with_those_moves": {"Be#1–As#2": 0.93, "Be#1–As#4": -0.92}, "direction_of_Be#1's_move": "1° from a ⟨110⟩ direction", "by_method_with_64_sites_and_one_k_point_cm⁻¹": {"r²SCAN": 563, "HSE06": 575, "PBEsol": 563, "RPBE": 592}, "methods'_range_as_%_of_their_mean": 5.1}, {"r²SCAN_wavenumber_cm⁻¹": 558, "degeneracy": 1, "lies": "96% above the host's phonon bands", "motion": "It mainly stretches As#3–Be#1.", "shares_of_its_kinetic_energy": {"Be#1": 0.93, "As#3": 0.04}, "moves_for_a_longest_of_1": {"Be#1": "-0.42 -0.81 -0.40", "As#3": "0.03 0.06 0.03"}, "changes_of_bonds_with_those_moves": {"Be#1–As#2": -0.52, "Be#1–As#3": 1.07, "Be#1–As#4": -0.55}, "direction_of_Be#1's_move": "19° from a ⟨111⟩ direction", "by_method_with_64_sites_and_one_k_point_cm⁻¹": {"r²SCAN": 570, "HSE06": 579, "PBEsol": 565, "RPBE": 589}, "methods'_range_as_%_of_their_mean": 4.2}, {"r²SCAN_wavenumber_cm⁻¹": 303, "degeneracy": 1, "lies": "6% above the host's phonon bands", "shares_of_its_kinetic_energy": {"Be#1": 0.84, "As#2": 0.03, "As#4": 0.03, "As#3": 0.03}, "moves_for_a_longest_of_1": {"Be#1": "-0.58 0.58 -0.58", "As#2": "0.04 -0.05 0.00", "As#3": "0.04 0.00 0.04", "As#4": "0.00 -0.05 0.04"}, "changes_of_bonds_with_those_moves": {"Be#1–As#2": 0.17, "Be#1–As#3": 0.16, "Be#1–As#4": 0.17}, "direction_of_Be#1's_move": "0° from a ⟨111⟩ direction", "by_method_with_64_sites_and_one_k_point_cm⁻¹": {"r²SCAN": 304, "HSE06": 311, "PBEsol": 286, "RPBE": 294}, "methods'_range_as_%_of_their_mean": 8.5}], "light_atoms_in_r²SCAN": [{"atom": "Be#1", "neighbours_Å": {"As#2": 2.213, "As#3": 2.213, "As#4": 2.213}, "principal_axes": [{"axis": "0.70 -0.01 -0.71", "force_constant_eV/Å²": 9.7, "own_wavenumber_cm⁻¹": 541, "quartiles_cm⁻¹": [560, 560, 560]}, {"axis": "-0.42 -0.81 -0.40", "force_constant_eV/Å²": 9.65, "own_wavenumber_cm⁻¹": 540, "quartiles_cm⁻¹": [560, 560, 560]}, {"axis": "0.57 -0.58 0.57", "force_constant_eV/Å²": 2.8, "own_wavenumber_cm⁻¹": 291, "quartiles_cm⁻¹": [300, 300, 300]}]}], "bonds_by_method_with_64_sites_and_one_k_point_Å": {"mean from Be#1 to As#2, As#3 and As#4": {"r²SCAN": 2.216, "HSE06": 2.212, "PBEsol": 2.213, "RPBE": 2.199}}, "host_crystal": {"primitive_cell_Å": ["2.8340 -2.8341 0.0000", "-2.8340 0.0000 -2.8340", "2.8340 2.8341 0.0000"], "supercell_matrices": {"64 sites": [[2, 4, 2], [2, 0, 2], [2, 0, -2]]}}, "run_times": ["r²SCAN relaxation, force constants and local modes, in VASP, in the small cell, on a 2×2×2 k-mesh (63 atoms): 3,572 s on 32 vCPUs (AMD EPYC).", "r²SCAN relaxation and displacements, in VASP, in the small cell (63 atoms): 1,468 s on 16 vCPUs (AMD EPYC).", "HSE06 relaxation and displacements, in VASP, in the small cell (63 atoms): 1,955 s on 32 vCPUs (AMD EPYC).", "PBEsol relaxation and displacements, in VASP, in the small cell (63 atoms): 448 s on 16 vCPUs (AMD EPYC).", "RPBE relaxation and displacements, in VASP, in the small cell (63 atoms): 564 s on 16 vCPUs (AMD EPYC).", "r²SCAN single point at another spin, in VASP, in the small cell (63 atoms): 110 s on 32 vCPUs (Intel Xeon)."]}